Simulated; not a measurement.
{"reaction": "SiHI2NH2 + NH3 → SiI2(NH2)2 + H2", "what": "Protolysis in the gas: the NH2 of NH3 takes the place of H on Si, and that leaves with its H.", "about": "One reaction of two uncharged molecules in the gas. The first is a precursor for atomic layer or chemical vapour deposition, a fragment of one or the product of its earlier exchanges, and the other a co-reactant, etchant, by-product or radical that it may meet. Such reactions run where doses overlap, and are only analogues of those on a surface. The reaction was listed by rule, so the same pair may react faster in another way, and its molecules may never have been made. Each is taken as a monomer, though some, such as BH3 and many of Al's, dimerise. Formulas show which atoms are joined, and no multiple bonds.", "method": {"program": "PySCF 2.15.1, in Gaussian basis sets with density fitting. Elements beyond Kr have scalar-relativistic core potentials, and lighter ones no relativity.", "search": "The learned potential OrbMol-v2 searched each molecule's shapes, conformers and spins. It sought the path from random guesses with the bonds half made, and by drawing the free molecules together, and followed each saddle down on both sides. Isomers of one complex are taken to interconvert freely.", "structures": "The lowest few forms of each molecule and the lowest path's saddles were relaxed in ωB97X-D3(BJ), in def2-TZVP with def2-SVP on C and H. So were that path's intermediates, and the reactants' complex and the deepest one where the potential binds them by over 34 kJ/mol, in one whole spin. That functional also gave the harmonic vibrations (by finite differences), the dipoles, the Mayer bond orders and the Hirshfeld charges, whose free atoms are spherical, spin-restricted Hartree–Fock ones.", "energies": "Single points on those structures in def2-TZVPD, with no counterpoise correction. ωB97M-V is the main method, and each molecule has the spin that is lowest in it. Open shells are unrestricted, and so is a singlet saddle, pair's complex or molecule with a partly filled d shell, where ωB97X-D3(BJ) finds that lower. Those states were tested for stability only in that functional, from which the others start. The d⁰ molecules of Cr, Ru and Os were tested too, unless a doubt says otherwise, but are taken as open shells only where all four functionals prefer that by 8 kJ/mol or more, since exact exchange favours it. Other singlet molecules are restricted and untested. r²SCAN has no exact exchange, and usually puts barriers too low. Spin–orbit coupling is left out, but for the levels of free O, OH and halogen atoms, which are from separate first-order PBE0 runs in our DFT code.", "CCSD(T)": "On restricted Hartree–Fock orbitals with a frozen core, in def2-TZVPP, plus MP2's change on going to def2-QZVPP. It isn't extrapolated to a complete basis. Transition metals' outer s and p shells, and the d shells of Ga to Br and In to I, are correlated in these valence bases with no counterpoise correction, which overbinds their saddles and complexes (by up to 26 kJ/mol, or 39%, in a few tests in MP2).", "thermal_terms": "Ideal gases at 1 bar, of rigid rotors with unscaled harmonic vibrations, each in one conformer. The entropy of modes under about 100 cm⁻¹ is damped by Grimme's formula. All the methods share these terms.", "rates": "Transition-state theory from the free reactants over each saddle, with Eckart's tunnelling. That is in series with their meeting, as hard spheres 5 Å across, and with the products' parting, by detailed balance with such a meeting (or for a single product, with its falling apart at kT/h). They're forward rates, in the limit of high pressure, with any complex in a steady state. An error of 10 kJ/mol changes one eightfold at 300 °C. The shared entropies' error can be tenfold too, and isn't in the spread."}, "known_errors": ["Against measurements on small molecules, ωB97M-V missed three of our five marks. Its reaction enthalpies are off by 7 kJ/mol on average (8%) in 27 cases with no transition metal, which passed, and by 20 (24%) in 14 with one, which missed. Its 16 rates of abstraction are off threefold on average, which passed. Its 12 other rates are off twentyfold, and their changes between like cases by 106%, which missed. The worst are its only two of transition metals: Ti(NMe2)4 with NH3 is ten million times too slow, for no known reason, and Fe(CO)4 with H2, which changes spin, 20,000 times too fast. Its 20 activation energies are off by 7 kJ/mol (42%), which missed. In that order CCSD(T), which lacks that Ti case, is off by 6%, 16%, elevenfold, eightfold and 21%. Four more cases have no calculated rate. Nearly all the rates are of silanes and germanes, and none is of Mo, W, Ru, Rh or Ir, nor of an exchange between centres, a silylation, an addition to an oxo or a transfer of O.", "In 47 random cases with a rate, most of them small, a separate search from other random starts gave one over ten times higher in 1 (2%), by 300,000 times, and over ten times lower in 2.", "DFT refines only the potential's lowest saddle for a stage, unless that fails. "], "molecules": {"SiHI2NH2": {"spin": "singlet", "reacting_bonds": ["Si–H 1.47 Å, order 0.95"], "charges_e": ["Si +0.30"], "dipole_D": 2.13, "symmetry_number": 1}, "NH3": {"spin": "singlet", "reacting_bonds": ["H–N 1.01 Å, order 1.00"], "dipole_D": 1.7, "symmetry_number": 3}, "SiI2(NH2)2": {"spin": "singlet", "reacting_bonds": ["Si–N 1.69 Å, order 1.33"], "charges_e": ["Si +0.34"], "dipole_D": 2.34, "symmetry_number": 2}, "H2": {"spin": "singlet", "reacting_bonds": ["H–H 0.76 Å, order 1.00"], "dipole_D": 0.0, "symmetry_number": 2}}, "reaction_enthalpy_at_298_K_kJ_mol": {"ωB97M-V": -66.1, "PW6B95-D3(BJ)": -63.3, "PBE0-D3(BJ)": -60.7, "r²SCAN-D4": -68.4, "CCSD(T)": -64.9, "range": "7.7 kJ/mol, 12% of their mean size", "signs": "agree"}, "of_which_zero_point_kJ_mol": -15.4, "reaction_entropy_at_298_K_J_mol_K": -41.8, "ωB97M-V_reaction_free_energy_at_1_bar_kJ_mol": {"100 °C": -50.7, "200 °C": -47.2, "300 °C": -44.1, "400 °C": -41.4}, "paths": [{"whole_spin": "singlet", "tries": 264, "path": "The lowest found. A lower one may exist.", "stages": [{"saddle_between": "the reactants' complex and the products' complex, by descents in DFT", "imaginary_mode_cm-1": "1508i", "enthalpy_over_the_free_reactants_at_298_K_kJ_mol": {"ωB97M-V": 123.0, "PW6B95-D3(BJ)": 122.1, "PBE0-D3(BJ)": 109.6, "r²SCAN-D4": 108.6, "CCSD(T)": 130.5, "range": "21.9 kJ/mol, 18% of their mean size", "signs": "agree"}, "of_which_zero_point_kJ_mol": -1.1, "entropy_at_298_K_J_mol_K": -166.0, "parting": ["Si–H 1.81 Å, order 0.49", "H–N 1.28 Å, order 0.40"], "forming": ["Si–N 1.84 Å, order 0.85", "H–H 1.08 Å, order 0.43"], "other_bonds_between_the_two": ["Si–H 1.86 Å, order 0.20"], "charge_on_the_first_reactants_atoms_e": -0.17, "structure_Å": "N 0.00 0.00 0.00; H 0.36 0.80 0.50; H 0.41 -0.15 -0.91; Si -1.50 -0.67 0.40; H -1.24 -1.73 -1.03; I -3.69 -0.18 -0.54; I -1.75 0.52 2.60; N -1.51 -2.38 1.05; H -2.39 -2.70 1.46; H -1.32 -2.42 -0.21; H -0.74 -2.60 1.68"}]}], "rates": {"°C": [100, 200, 300, 400], "log10_rate_constant_cm3_per_molecule_and_s": {"ωB97M-V": [-31.4, -28.0, -25.6, -23.9], "PW6B95-D3(BJ)": [-31.3, -27.9, -25.6, -23.9], "PBE0-D3(BJ)": [-29.6, -26.5, -24.4, -22.9], "r²SCAN-D4": [-29.4, -26.4, -24.3, -22.8], "CCSD(T)": [-32.5, -28.8, -26.3, -24.5], "range": [3.1, 2.4, 2.0, 1.7]}, "ωB97M-V_log10_chance_per_collision": [-22.2, -18.8, -16.5, -14.8], "ωB97M-V_limited_at_300_°C_by": "a saddle", "ωB97M-V_tunnelling_factor_at_the_highest_saddle": [7.2, 2.9, 2.0, 1.6]}, "run_times": ["search over shapes, conformers and spins, with the learned potential OrbMol-v2, 4 runs (2 to 9 atoms): 12 to 25 s each on 4 vCPUs (AMD EPYC, Intel Xeon).", "ωB97X-D3(BJ) relaxations and vibrations, and single points in four functionals, in PySCF, 2 runs (7 to 9 atoms): 253 to 370 s each on 8 vCPUs (AMD EPYC).", "ωB97X-D3(BJ) relaxations and vibrations, and single points in four functionals, in PySCF, 2 runs (2 to 4 atoms): 8 to 16 s each on 4 vCPUs (AMD EPYC).", "search for a reaction's path, with the learned potential OrbMol-v2, 2 runs (11 atoms): 175 to 379 s each on 16 vCPUs (AMD EPYC, Intel Xeon).", "ωB97X-D3(BJ) saddle search and vibrations, and single points in four functionals, in PySCF (11 atoms): 1,246 s on 8 vCPUs (AMD EPYC).", "CCSD(T) in a triple-zeta basis, and MP2 in that and a quadruple-zeta one, in PySCF, 2 runs (9 to 11 atoms): 696 to 1,507 s each on 16 vCPUs (AMD EPYC).", "CCSD(T) in a triple-zeta basis, and MP2 in that and a quadruple-zeta one, in PySCF (7 atoms): 342 s on 8 vCPUs (AMD EPYC).", "CCSD(T) in a triple-zeta basis, and MP2 in that and a quadruple-zeta one, in PySCF, 2 runs (2 to 4 atoms): 4 to 8 s each on 4 vCPUs (AMD EPYC)."]}